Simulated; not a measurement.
{"formula": "Cs3InBr6", "space_group": "P4_2/m", "property": "orbital make-up of the electronic states", "method": {"name": "r²SCAN+rVV10, with Löwdin's projections of the states", "program": "our DFT code", "known_error": "In our tests on 61 crystals, our DFT code and VASP agreed within 0.05 eV on a centre and 1 point on a share nine times in ten, but another choice of orbitals often changes a share by 10 to 60% of itself, and typically moves a centre by 0.1 eV, or by 0.3 for an early metal's d and 0.7 for a metal's p."}, "notes": ["Our DFT code projects the states on free atoms' orbitals, made orthogonal by Löwdin's method, and our own script averages over energy, so counts and shares are approximate.", "A shell's centre is the mean energy of the middle 80% of its filled states, over all its element's atoms, and its marks are the means around their 10% and 90% points. Its count includes its share of the bonds, so a formally empty shell has one too.", "Energies are from the valence-band top, and states are counted down to −17 eV. A shell may have gaps between its marks, so its centre is a mean and needn't be a level. Weight in a distant band can pull a mark far out, and the centre too.", "The shares of the highest filled and the lowest empty state are means over any states that are degenerate with them. Those within 0.3 eV can differ, since a flatter band nearby can outweigh that state.", "The rest of the states lies in shells that aren't named, such as most elements' outer s, or in no orbital, as between the atoms. Most metals' empty p shells aren't projected on, so their neighbours' counts and shares take in part of that weight.", "The empty d shell of Cs isn't projected on, so the other atoms' shares take in part of that weight.", "These states are calculated without spin–orbit coupling, which would split Br 4p, Cs 5p and In 5p.", "The remaining notes are on the crystal's structure and ground state.", "The gap of a halide in r²SCAN+rVV10 is typically 25 to 35% too narrow, by our tests."], "caution": "The crystal's structure or ground state is in some doubt; see the notes after the results.", "structure": {"cell": {"a": 9.625, "c": 7.876}, "sites": [["Cs", "2a", 0, 0, 0], ["Cs", "4j", 0.4085, 0.2375, 0], ["In", "2c", 0, 0.5, 0], ["Br", "4j", 0.2649, 0.5832, 0], ["Br", "8k", 0.0654, 0.3113, 0.2424]], "relaxed_in": "r²SCAN+rVV10", "starting_structure": "a guess, made by putting other elements into another crystal's structure, and relaxing or resizing it with learned potentials"}, "values": {"filled_shells": {"Cs 5p": {"electrons_per_atom": 6.0, "centre_eV": -6.56, "lower_mark_eV": -7.0, "upper_mark_eV": -6.4}, "In 5s": {"electrons_per_atom": 0.9, "centre_eV": -5.26, "lower_mark_eV": -13.1, "upper_mark_eV": -4.5}, "In 5p": {"electrons_per_atom": 1.5, "centre_eV": null, "lower_mark_eV": null, "upper_mark_eV": -2.2}, "Br 4p": {"electrons_per_atom": 5.6, "centre_eV": -0.99, "lower_mark_eV": -2.7, "upper_mark_eV": -0.2}}, "shares_within_0.3_eV_of_the_valence_band_top_percent": {"Br 4p": 99, "the rest": 1}, "shares_within_0.3_eV_of_the_conduction_band_bottom_percent": {"In 5s": 44, "Br 4p": 37, "the rest": 19}, "shares_of_the_highest_filled_state_percent": {"Br 4p": 99, "the rest": 1}, "shares_of_the_lowest_empty_state_percent": {"In 5s": 39, "Br 4p": 32, "the rest": 29}}, "ground_state": {"method": "r²SCAN+rVV10", "program": "our DFT code", "energy_above_hull_meV_per_atom": 0, "magnetic_order": "none"}, "notes_on_the_results": {"notes": ["Part of In 5p lies far down, among the s bands, which pull its lower mark down to −13.4 eV, and can pull its centre too, which comes out at −5.99 eV, so neither is given as a value.", "The highest energy at which Cs 5p holds most of the states is −6.35 eV, and the next band begins 1.70 eV above that.", "The remaining notes are on the crystal's structure and ground state.", "Learned potentials relaxed some other structures of this formula and put them higher, and DFT didn't calculate them, so one may still be lower."]}, "run_times": {"this_property": ["Our DFT code, r²SCAN+rVV10 single point with density of states (20 atoms, 36 k-points, 252-point k-mesh for the density of states): 60 s on 16 vCPUs (Intel Xeon)."]}}